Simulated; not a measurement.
{"reaction": "Ru(C2H5)Cp(CO)2 + Si(NH2)4 → Ru(NH2)Cp(CO)2 + Si(NH2)3(CH2CH3)", "site": "Si(NH2)4 stands for an amino group. The surface is silicon nitride.", "what": "Exchange. It breaks Ru–C and Si–N, and makes Ru–N and Si–C.", "abbreviations": {"Cp": "cyclopentadienyl, C5H5"}, "about": "In area-selective deposition, unwanted growth often starts at a few sites or flaws of the surface that should stay bare. This is one first reaction at such a site, of a precursor, a fragment of one, an inhibitor, a co-reactant or a by-product. The second reactant is a small molecule that stands for one site of a surface, and its other groups only cap the bonds that would go on into the solid. It's free in the gas, so it lacks the solid's stiffness, crowding and neighbouring sites, and a cap that bends round and binds can set a value or a trend. Each molecule is taken as a monomer, though some dimerise, as many of Al's do. The entropies and rates are those of two free molecules, so they don't give a chance of sticking to a surface. The reaction was listed by rule, so the same pair may react faster in another way, and its molecules may never have been made. A complex may be held by a cap, and needn't be the lowest. Formulas show which atoms were joined at the start, and no multiple bonds.", "method": {"program": "PySCF 2.15.1, in Gaussian basis sets with density fitting. Elements beyond Kr have scalar-relativistic core potentials, and lighter ones no relativity.", "search": "The learned potential OrbMol-v2 searched each molecule's shapes, conformers and spins. It sought the path from random guesses with the bonds half made, and by drawing the free molecules together, and followed each saddle down on both sides. Isomers of one complex are taken to interconvert freely.", "structures": "The lowest few forms of each molecule and the lowest path's saddles were relaxed in ωB97X-D3(BJ), in def2-TZVP with def2-SVP on C and H. So were that path's intermediates, and the reactants' complex and the deepest one where the potential binds them by over 34 kJ/mol, in one whole spin. That functional also gave the harmonic vibrations (by finite differences), the dipoles, the Mayer bond orders and the Hirshfeld charges, whose free atoms are spherical, spin-restricted Hartree–Fock ones.", "energies": "Single points on those structures in def2-TZVPD, with no counterpoise correction. ωB97M-V is the main method, and each molecule has the spin that is lowest in it. Open shells are unrestricted, and so is a singlet saddle, pair's complex or molecule with a partly filled d shell, where ωB97X-D3(BJ) finds that lower. Those states were tested for stability only in that functional, from which the others start. The d⁰ molecules of Cr, Ru and Os were tested too, unless a doubt says otherwise, but are taken as open shells only where all four functionals prefer that by 8 kJ/mol or more, since exact exchange favours it. Other singlet molecules are restricted and untested. r²SCAN has no exact exchange, and usually puts barriers too low. Spin–orbit coupling is left out, but for the levels of free O, OH and halogen atoms, which are from separate first-order PBE0 runs in our DFT code.", "thermal_terms": "Ideal gases at 1 bar, of rigid rotors with unscaled harmonic vibrations, each in one conformer. The entropy of modes under about 100 cm⁻¹ is damped by Grimme's formula. All the methods share these terms.", "rates": "Transition-state theory from the free reactants over each saddle, with Eckart's tunnelling. That is in series with their meeting, as hard spheres 5 Å across, and with the products' parting, by detailed balance with such a meeting (or for a single product, with its falling apart at kT/h). They're forward rates, in the limit of high pressure, with any complex in a steady state. An error of 10 kJ/mol changes one eightfold at 300 °C. The shared entropies' error can be tenfold too, and isn't in the spread."}, "known_errors": ["Against measurements on small molecules, ωB97M-V missed three of our five marks. Its reaction enthalpies are off by 7 kJ/mol on average (8%) in 27 cases with no transition metal, which passed, and by 20 (24%) in 14 with one, which missed. Its 16 rates of abstraction are off threefold on average, which passed. Its 12 other rates are off twentyfold, and their changes between like cases by 106%, which missed. The worst are its only two of transition metals: Ti(NMe2)4 with NH3 is ten million times too slow, for no known reason, and Fe(CO)4 with H2, which changes spin, 20,000 times too fast. Its 20 activation energies are off by 7 kJ/mol (42%), which missed. In that order CCSD(T), which lacks that Ti case, is off by 6%, 16%, elevenfold, eightfold and 21%. Four more cases have no calculated rate. Nearly all the rates are of silanes and germanes, and none is of Mo, W, Ru, Rh or Ir, nor of an exchange between centres, a silylation, an addition to an oxo or a transfer of O.", "In 47 random cases with a rate, most of them small, a separate search from other random starts gave one over ten times higher in 1 (2%), by 300,000 times, and over ten times lower in 2.", "DFT refines only the potential's lowest saddle for a stage, unless that fails. ", "No site's model was checked against a measurement on a surface. So a small difference between two sites may be chance."], "molecules": {"Ru(C2H5)Cp(CO)2": {"spin": "singlet", "reacting_bonds": ["Ru–C 2.13 Å, order 0.91"], "charges_e": ["Ru +0.33"], "dipole_D": 2.94, "symmetry_number": 1}, "Si(NH2)4": {"spin": "singlet", "reacting_bonds": ["Si–N 1.72 Å, order 1.18"], "charges_e": ["Si +0.46"], "dipole_D": 0.01, "symmetry_number": 4}, "Ru(NH2)Cp(CO)2": {"spin": "singlet", "reacting_bonds": ["Ru–N 2.08 Å, order 0.93"], "charges_e": ["Ru +0.37"], "dipole_D": 2.73, "symmetry_number": 1}, "Si(NH2)3(CH2CH3)": {"spin": "singlet", "reacting_bonds": ["Si–C 1.87 Å, order 1.07"], "charges_e": ["Si +0.44"], "dipole_D": 0.83, "symmetry_number": 1}}, "reaction_enthalpy_at_298_K_kJ_mol": {"ωB97M-V": 102.9, "PW6B95-D3(BJ)": 101.6, "PBE0-D3(BJ)": 100.0, "r²SCAN-D4": 99.2, "range": "3.7 kJ/mol, 4% of their mean size", "signs": "agree"}, "of_which_zero_point_kJ_mol": -4.2, "reaction_entropy_at_298_K_J_mol_K": 40.2, "ωB97M-V_reaction_free_energy_at_1_bar_kJ_mol": {"100 °C": 88.3, "200 °C": 84.9, "300 °C": 81.6, "400 °C": 78.3}, "paths": [{"whole_spin": "singlet", "tries": 496, "path": "The lowest that one search found. A lower one may exist.", "another_search": "Those tries were in two searches, and the other's path is 3.8 powers of ten slower at 300 °C in ωB97M-V.", "stages": [{"saddle_between": "the reactants' complex and the products' complex, by descents on the potential, whose saddle is like this one", "imaginary_mode_cm-1": "193i", "enthalpy_over_the_free_reactants_at_298_K_kJ_mol": {"ωB97M-V": 217.1, "PW6B95-D3(BJ)": 207.9, "PBE0-D3(BJ)": 206.6, "r²SCAN-D4": 204.8, "range": "12.3 kJ/mol, 6% of their mean size", "signs": "agree"}, "of_which_zero_point_kJ_mol": 12.5, "entropy_at_298_K_J_mol_K": -215.1, "parting": ["Ru–C 2.70 Å, order 0.18", "Si–N 1.80 Å, order 0.90"], "forming": ["Ru–N 2.13 Å, order 0.47", "Si–C 2.13 Å, order 0.81"], "other_bonds_between_the_two": ["Ru–Si 2.67 Å, order 0.13", "Ru–N 2.19 Å, order 0.46"], "charge_on_the_first_reactants_atoms_e": -0.01, "structure_Å": "Ru 0.00 0.00 0.00; C 2.32 -1.33 -0.42; H 3.41 -1.25 -0.48; H 2.12 -2.37 -0.10; C 1.88 -1.19 -1.90; H 0.83 -1.42 -2.10; H 2.07 -0.17 -2.29; H 2.46 -1.87 -2.54; C -1.81 -2.92 1.71; H -2.13 -3.29 2.69; C -2.19 -1.75 1.13; H -2.89 -1.03 1.54; C -1.48 -1.59 -0.17; H -2.14 -1.34 -1.02; C -0.73 -2.86 -0.32; H -0.15 -3.15 -1.19; C -0.90 -3.62 0.81; H -0.44 -4.59 1.00; C -0.53 0.72 -1.66; O -0.88 1.16 -2.65; C -1.21 1.06 0.83; O -1.96 1.74 1.38; N 0.72 -0.93 1.78; H 0.28 -0.64 2.63; H 0.59 -1.92 1.63; Si 2.29 -0.15 1.36; N 1.80 1.22 0.27; H 1.67 2.12 0.72; H 2.27 1.32 -0.61; N 2.16 0.95 2.79; H 2.83 1.70 2.83; H 2.17 0.50 3.69; N 3.85 -0.79 1.74; H 4.28 -0.56 2.62; H 4.33 -1.52 1.24"}], "lowest_complexes_found": [{"what": "the products' complex", "enthalpy_over_the_free_reactants_at_298_K_kJ_mol": {"ωB97M-V": 64.9, "PW6B95-D3(BJ)": 66.3, "PBE0-D3(BJ)": 60.1, "r²SCAN-D4": 64.2, "range": "6.2 kJ/mol, 10% of their mean size", "signs": "agree"}, "entropy_at_298_K_J_mol_K": -154.9, "parting": ["Ru–C 4.48 Å, order 0.00", "Si–N 4.19 Å, order 0.00"], "forming": ["Ru–N 2.09 Å, order 0.80", "Si–C 1.87 Å, order 1.08"], "charge_on_the_first_reactants_atoms_e": 0.17}, {"what": "an intermediate with both the old and the new bonds, off the path that was found", "enthalpy_over_the_free_reactants_at_298_K_kJ_mol": {"ωB97M-V": 151.9, "PW6B95-D3(BJ)": 148.7, "PBE0-D3(BJ)": 139.7, "r²SCAN-D4": 142.4, "range": "12.2 kJ/mol, 8% of their mean size", "signs": "agree"}, "entropy_at_298_K_J_mol_K": -202.4, "parting": ["Ru–C 2.49 Å, order 0.24", "Si–N 1.84 Å, order 0.88"], "forming": ["Ru–N 2.15 Å, order 0.46", "Si–C 2.04 Å, order 0.85"], "other_bonds_between_the_two": ["Ru–Si 2.75 Å, order 0.12", "Ru–N 2.15 Å, order 0.46"], "charge_on_the_first_reactants_atoms_e": 0.0}]}], "rates": {"°C": [100, 200, 300, 400], "log10_rate_constant_cm3_per_molecule_and_s": {"ωB97M-V": [-48.1, -41.6, -37.3, -34.3], "PW6B95-D3(BJ)": [-46.8, -40.5, -36.5, -33.6], "PBE0-D3(BJ)": [-46.6, -40.4, -36.3, -33.5], "r²SCAN-D4": [-46.4, -40.2, -36.2, -33.3], "range": [1.7, 1.4, 1.1, 1.0]}, "ωB97M-V_log10_chance_per_collision": [-38.5, -32.0, -27.8, -24.8], "ωB97M-V_limited_at_300_°C_by": "a saddle", "ωB97M-V_tunnelling_factor_at_the_highest_saddle": [1.0, 1.0, 1.0, 1.0]}, "doubts": ["Some of these results are doubtful; see the notes after them."], "notes_on_the_results": {"doubts": ["The highest saddle is also held by another of the model's groups (Ru–N 2.19 Å, order 0.46). Unless that is a neighbouring group of the site itself, a surface may not offer it, so the saddle may lie too low.", "On the potential the singlet saddle's descent towards the products stops in a strained form, about 60 kJ/mol over them. The way between the two wasn't sought, so the barrier may be higher."]}, "run_times": ["search over shapes, conformers and spins, with the learned potential OrbMol-v2, 4 runs (13 to 22 atoms): 44 to 219 s each on 4 vCPUs (AMD EPYC).", "ωB97X-D3(BJ) relaxations and vibrations, and single points in four functionals, in PySCF, 4 runs (13 to 22 atoms): 249 to 4,046 s each on 8 vCPUs (AMD EPYC).", "search for a reaction's path, with the learned potential OrbMol-v2, 3 runs (35 atoms): 2,655 to 6,170 s each on 16 vCPUs (AMD EPYC, Intel Xeon).", "ωB97X-D3(BJ) saddle search and vibrations, and single points in four functionals, in PySCF, 3 runs (35 atoms): 5,269 to 8,616 s each on 32 vCPUs (AMD EPYC).", "ωB97X-D3(BJ) relaxation of a complex, its vibrations, and single points in four functionals, in PySCF, 3 runs (35 atoms): 7,374 to 8,735 s each on 32 vCPUs (AMD EPYC, Intel Xeon)."]}